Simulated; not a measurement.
{"formula": "Ta4NbS8", "space_group": "P6_3/mmc", "property": "orbital make-up of the electronic states", "method": {"name": "r²SCAN, with Löwdin's projections of the states", "program": "our DFT code", "known_error": "In our tests on 61 crystals, our DFT code and VASP agreed within 0.05 eV on a centre and 1 point on a share nine times in ten, but another choice of orbitals often changes a share by 10 to 60% of itself, and typically moves a centre by 0.1 eV, or by 0.3 for an early metal's d and 0.7 for a metal's p."}, "notes": ["Our DFT code projects the states on free atoms' orbitals, made orthogonal by Löwdin's method, and our own script averages over energy, so counts and shares are approximate.", "A shell's centre is the mean energy of the middle 80% of its filled states, over all its element's atoms, and its marks are the means around their 10% and 90% points. Its count includes its share of the bonds, so a formally empty shell has one too.", "Energies are from the Fermi level, and states are counted down to −17 eV. A shell may have gaps between its marks, so its centre is a mean and needn't be a level. Weight in a distant band can pull a mark far out, and the centre too.", "Densities of states are of both spins, and are converged to about 5%, except beside narrow peaks and in dips. Those at the Fermi level are averaged over about 0.1 eV, so beside a steep edge they take in its tail.", "The rest of the states lies in shells that aren't named, such as most elements' outer s, or in no orbital, as between the atoms. Most metals' empty p shells aren't projected on, so their neighbours' counts and shares take in part of that weight.", "These states are calculated without spin–orbit coupling, which would split Ta 5d.", "The remaining notes are on the crystal's structure and ground state.", "r²SCAN can give a metal moments that are too large, or that the real one lacks, and can choose the wrong order."], "values": {"filled_shells": {"Ta 5d": {"electrons_per_atom": 4.0, "centre_eV": null, "lower_mark_eV": null, "upper_mark_eV": -0.5}, "Nb 4d": {"electrons_per_atom": 4.0, "centre_eV": -2.95, "lower_mark_eV": null, "upper_mark_eV": -0.3}, "S 3p": {"electrons_per_atom": 4.4, "centre_eV": -4.15, "lower_mark_eV": -6.3, "upper_mark_eV": -2.2}}, "states_at_the_fermi_level_per_eV_per_atom": 0.27, "mean_states_per_eV_per_atom_in_ranges_from_the_fermi_level": {"−1.5 to 0 eV": 0.45, "−0.3 to 0 eV": 0.48, "0 to 0.3 eV": 0.2, "0 to 1.5 eV": 0.21}, "shares_at_the_fermi_level_percent": {"Ta 5d": 56, "Nb 4d": 20, "S 3p": 18, "the rest": 6}, "states_at_the_fermi_level_per_eV_per_atom_of_its_element": {"Ta 5d": 0.49, "Nb 4d": 0.71, "S 3p": 0.081}}, "structure": {"cell": {"a": 6.646, "c": 12.713}, "sites": [["Ta", "2b", 0, 0, 0.25], ["Ta", "6h", 0.4949, 0.9898, 0.25], ["Nb", "2a", 0, 0, 0], ["S", "4f", "1/3", "2/3", 0.1248], ["S", "12k", 0.1674, 0.3348, 0.6269]], "relaxed_in": "r²SCAN", "starting_structure": "a guess, made by putting other elements into another crystal's structure, and relaxing or resizing it with learned potentials"}, "ground_state": {"method": "r²SCAN", "program": "our DFT code", "energy_above_hull_meV_per_atom": 0, "magnetic_order": "ferromagnetic"}, "notes_on_the_results": {"notes": ["Part of Ta 5d lies far down, among the s bands, which pull its lower mark down to −9.7 eV, and can pull its centre too, which comes out at −3.32 eV, so neither is given as a value.", "Part of Nb 4d lies far down, among the s bands, which pull its lower mark down to −8.9 eV, so that isn't given as a value.", "Within 1.5 eV of the Fermi level the density of states, per eV and atom and averaged over about 0.1 eV, is highest (0.72) at −0.85 eV. It stays above half of that from −1.03 to −0.08 eV. Within 1.5 eV of the Fermi level it is lowest (0.009) at +0.65 eV."]}, "run_times": {"this_property": ["Our DFT code, r²SCAN single point with density of states (26 atoms, 108 k-points, 864-point k-mesh for the density of states, spin-polarised): 86 s on 16 vCPUs (AMD EPYC)."]}}